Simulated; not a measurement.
{"formula": "GdPd2Cd", "space_group": "P6_3/mmc", "property": "Bader charges", "method": {"name": "r²SCAN, with Bader's analysis of the density", "program": "our DFT code", "known_error": "In our tests on over 100 crystals, our DFT code's and VASP's mean charges of an element differed by 0.01 e in the median, and by about 0.3 e at most, in perchlorates, where our DFT code's match a calculation with all the electrons."}, "notes": ["A Bader charge is not an oxidation state: in a salt it's usually smaller, and in an alloy it also counts how the atoms share the space.", "Our own script averages the atoms' charges, and gives any maximum of the density on a bond between two like atoms of a non-metal or metalloid to those atoms.", "Electrons between the atoms, as in an electride, count as an atom's unless the density has a maximum there.", "The remaining notes are on the crystal's structure and ground state.", "r²SCAN can choose the wrong magnetic order in a metal."], "caution": "The crystal's structure or ground state is in some doubt; see the notes after the results.", "structure": {"cell": {"a": 4.595, "c": 8.882}, "sites": [["Gd", "2c", "1/3", "2/3", 0.25], ["Pd", "4f", "1/3", "2/3", 0.5873], ["Cd", "2a", 0, 0, 0]], "relaxed_in": "r²SCAN", "starting_structure": "a guess, made by putting other elements into another crystal's structure, and relaxing or resizing it with learned potentials"}, "values": {"mean_charges_e": {"Gd": 1.63, "Pd": -0.88, "Cd": 0.13}, "mean_basin_volumes_Å3": {"Gd": 17.7, "Pd": 21.8, "Cd": 20.0}}, "ground_state": {"method": "r²SCAN", "program": "our DFT code", "energy_above_hull_meV_per_atom": 0, "magnetic_order": "ferromagnetic", "kind_of_order_is_decided_in_this_method": false}, "notes_on_the_results": {"notes": ["The remaining notes are on the crystal's structure and ground state.", "Learned potentials relaxed some other structures of this formula and put them higher, and DFT didn't calculate them, so one may still be lower.", "The magnetic order is undecided, since the lowest states are too close to rank with confidence."]}, "run_times": {"this_property": ["Our DFT code, r²SCAN single point with Bader charges (8 atoms, 864 k-points, spin-polarised): 55 s on 4 vCPUs (AMD EPYC)."]}}